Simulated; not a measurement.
{"formula": "SrSn2", "space_group": "P6_3mc", "property": "orbital make-up of the electronic states", "method": {"name": "r²SCAN, with Löwdin's projections of the states", "program": "our DFT code", "known_error": "In our tests on 61 crystals, our DFT code and VASP agreed within 0.05 eV on a centre and 1 point on a share nine times in ten, but another choice of orbitals often changes a share by 10 to 60% of itself, and typically moves a centre by 0.1 eV, or by 0.3 for an early metal's d and 0.7 for a metal's p."}, "notes": ["Our DFT code projects the states on free atoms' orbitals, made orthogonal by Löwdin's method, and our own script averages over energy, so counts and shares are approximate.", "A shell's centre is the mean energy of the middle 80% of its filled states, over all its element's atoms, and its marks are the means around their 10% and 90% points. Its count includes its share of the bonds, so a formally empty shell has one too.", "Energies are from the Fermi level, and states are counted down to −17 eV. A shell may have gaps between its marks, so its centre is a mean and needn't be a level. Weight in a distant band can pull a mark far out, and the centre too.", "Densities of states are of both spins, and are converged to about 5%, except beside narrow peaks and in dips. Those at the Fermi level are averaged over about 0.1 eV, so beside a steep edge they take in its tail.", "The rest of the states lies in shells that aren't named, such as most elements' outer s, or in no orbital, as between the atoms. Most metals' empty p shells aren't projected on, so their neighbours' counts and shares take in part of that weight.", "The empty d shell of Sr is projected on for the shares, and not for the counts.", "The d shell of Sr is wide enough to take in part of the neighbours' states, so its weight at the Fermi level can be too high.", "These states are calculated without spin–orbit coupling, which would split Sn 5p."], "structure": {"cell": {"a": 4.567, "c": 11.246}, "sites": [["Sr", "2b", "1/3", "2/3", 0], ["Sn", "2a", 0, 0, 0.2048], ["Sn", "2b", "1/3", "2/3", 0.3174]], "relaxed_in": "r²SCAN", "starting_structure": "a guess, made by putting other elements into another crystal's structure, and relaxing or resizing it with learned potentials"}, "values": {"filled_shells": {"Sn 5s": {"electrons_per_atom": 1.5, "centre_eV": -7.96, "lower_mark_eV": -10.1, "upper_mark_eV": -4.4}, "Sn 5p": {"electrons_per_atom": 3.1, "centre_eV": -2.98, "lower_mark_eV": -6.9, "upper_mark_eV": -1.6}}, "states_at_the_fermi_level_per_eV_per_atom": 0.071, "mean_states_per_eV_per_atom_in_ranges_from_the_fermi_level": {"−1.5 to 0 eV": 0.13, "−0.3 to 0 eV": 0.03, "0 to 0.3 eV": 0.18, "0 to 1.5 eV": 0.78}, "shares_at_the_fermi_level_percent": {"Sn 5p": 47, "Sn 5s": 21, "Sr 4d": 17, "the rest": 15}, "states_at_the_fermi_level_per_eV_per_atom_of_its_element": {"Sr 4d": 0.035, "Sn 5s": 0.022, "Sn 5p": 0.051}}, "ground_state": {"method": "r²SCAN", "program": "our DFT code", "energy_above_hull_meV_per_atom": 0, "magnetic_order": "none"}, "notes_on_the_results": {"notes": ["Within 1.5 eV of the Fermi level the density of states, per eV and atom and averaged over about 0.1 eV, is highest (1.24) at +0.70 eV. It stays above half of that from +0.43 to +1.03 eV. Within 1.5 eV of the Fermi level it is lowest (0.026) at −0.20 eV."]}, "run_times": {"this_property": ["Our DFT code, r²SCAN single point with density of states, 2 runs (6 atoms, 324 k-points, 1,734-point k-mesh for the density of states): 92 s each on 4 vCPUs (Intel Xeon).", "Of these, the runs added for the analysis of the shells (methods run: r²SCAN) used 6.1 vCPU-minutes.", "Of these, the runs added for the analysis of the Fermi level (methods run: r²SCAN) used 6.1 vCPU-minutes.", "A calculation may also rest on runs that weren't added for it."]}}